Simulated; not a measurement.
{"formula": "CaGe2As2", "space_group": "P4_2mc", "property": "plasma frequency and Fermi velocity", "method": {"name": "r²SCAN", "program": "The DFT code and BoltzTraP2 26.3.1", "known_error": "In our tests on 28 metals, its plasma frequencies missed the measured ones by 13% in the median and were mostly too high, most of all in the magnets Fe and FeSn, at 1.7 and 2.6 times the measured."}, "caution": "Some of these results are doubtful; see the notes after them.", "values": {"plasma_frequency_eV": null, "rms_fermi_velocity_1e5_m_per_s": null, "resistivity_times_mean_free_path_1e-16_ohm_m2": null}, "structure": {"cell": {"a": 7.616, "c": 8.308}, "sites": [["Ca", "2a", 0, 0, 0], ["Ca", "2c", 0, 0.5, 0.0294], ["Ge", "4e", 0.1621, 0.5, 0.6185], ["Ge", "4e", 0.3312, 0.5, 0.3702], ["As", "8f", 0.2238, 0.2325, 0.7627]], "relaxed_in": "r²SCAN", "starting_structure": "a guess, made by putting other elements into another crystal's structure, and relaxing or resizing it with learned potentials"}, "ground_state": {"method": "r²SCAN", "program": "dft", "energy_above_hull_meV_per_atom": 105, "magnetic_order": "none"}, "notes_on_the_results": {"notes": ["BoltzTraP2 interpolated the bands from 128 irreducible k-points. The sums over the Fermi surface are at 300 K, without spin–orbit coupling. The plasma frequency is Drude's, unscreened. All electrons are taken to have one mean free path λ, which isn't calculated. Correlations that make electrons heavier are left out. The figures below failed a check, so they are only a guide, and aren't given as values.", "The plasma frequency is 0.31 eV in the ab plane and 0.24 along c, with a root mean square of 0.29. The root-mean-square velocity is 2.37 × 10⁵ m/s. On their own k-mesh, these sums have 0.014 states per eV and atom at the Fermi level.", "The resistivity times λ is 1300 × 10⁻¹⁶ Ω m² in the ab plane and 2500 along c, with a harmonic mean of 1500. A product of over 999 isn't given as a value, since it is only rough, and the k-mesh's noise can make it far too low.", "With under 0.02 states per eV and atom at the Fermi level the sums are unsure, since the k-meshes may miss or misjudge such small pockets of carriers. The valence and conduction bands overlap by next to nothing, if at all, so the number of carriers depends strongly on the temperature.", "The remaining notes are on the crystal's structure and ground state.", "The ground state's bands, in r²SCAN, touch or overlap only slightly, and that functional can close a real gap."]}, "run_times": {"this_property": ["r²SCAN single point with band energies, 5 runs (20 atoms, 5×5×5 k-mesh): from 34 s (bands at 24 k-points) to 2.7 min (bands at 320 k-points) on 16 vCPUs, summing to 7.5 min.", "BoltzTraP2, band interpolation and Boltzmann transport, 3 runs (20 atoms, 3 bands): from 3 s (24 irreducible k-points) to 3 s (128 irreducible k-points) on 4 vCPUs (AMD EPYC), summing to 9 s.", "Together these used 2.0 vCPU-hours."]}}